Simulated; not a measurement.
{"material": "Pm-3m YMg(110) on Cmce P(010)", "family": "metals on semiconductors and insulators", "design": {"substrate": "P", "film": "YMg", "fit": 1}, "method": "One abrupt interface between two stoichiometric slabs in vacuum, at 0 K, with the film strained to the substrate. Indices are on the axes of each space group's standard setting. Each crystal was relaxed beforehand in r²SCAN+rVV10 in VASP. The learned potential PET-MAD ranked its faces and endings, and with D3 chose the arrangement, and but for magnetic metals and some other magnets set the film's thinning and inner displacements and each slab's far face, which DFT holds as they are. r²SCAN+rVV10 in our DFT code (PAW, 480 eV, dipole correction) relaxed up to 6 Å on each side of the interface, and the same atoms of each slab alone, for up to three pairs of endings. The values are those of the pair with the highest work of separation less the cost of its two cuts, which is the potential's less what the bare slabs gain in DFT. Band edges are those of the unstrained bulk crystals in HSE06, plus any spin–orbit shift from r²SCAN in VASP, lined up by the atoms' potentials in each slab's middle, and followed to the interface along any field there.", "check_against_measurements": {"summary": "The barriers were compared with published measurements on 249 pairs, whatever face was measured and with a pair's two barriers related by its measured gap, and were 0.45 eV off for electrons and 0.53 for holes (root mean square), with the largest misses on wide gaps. Their differences between two substrates under one metal beat predicting none, though for electrons only narrowly without the gaps of over 5 eV, but those between two metals on one substrate didn't: they were 0.44 eV off against 0.38, though 70% of those measured at 0.2 eV or more had the right sign. The works were compared with those of 62 pairs, mostly from liquid drops on ceramics or glass and then raised by 28% (the median by which the solid metals' calculated surface energies exceed their liquids' measured surface tensions), and were 0.76 J/m² too high on average, most of all on nitrides, SiC and diamond, and their differences were worse than predicting none (1.04 against 0.54 J/m²). The dipole is unchecked. Where two metals' barriers were calculated to differ by 0.65 eV or more, the measured difference was typically a third of that, so a ranking of metals is the calculation's, and may not hold in real contacts. The 25 electron barriers that were calculated at 0.6 eV or less, with 1.5 eV or more for holes, were 0.5 eV too low on average. About a fifth of the library was added after this comparison: most of its magnets, ordered alloys and semimetals, every crystal of over 24 atoms, and those with Pr, Nd or a noble gas. Eleven electron barriers with those metals, seven of them Cr's, were then 0.77 eV off, or 0.43 without Cr on BN, which was 2.2 eV too low. Three more were stopped unfinished.", "properties": {"electron barrier": {"bar": "missed, with an error in a change of substrate of 0.63 eV, against a bar of 0.40 and 1.31 for predicting no change", "least_change_taken_as_resolved": "0.65 eV"}, "hole barrier": {"bar": "missed, with an error in a change of substrate of 0.80 eV, against a bar of 0.40 and 1.71 for predicting no change", "least_change_taken_as_resolved": "0.8 eV"}}, "failed": {"a barrier's change between two metals on one substrate": "an error of 0.44 eV, against a bar of 0.40 and 0.38 for predicting no change", "work of separation": "an error in a change of 1.04 J/m², against a bar of 0.45 and 0.54 for predicting no change"}}, "known_limit": "Against measurements of liquid metals on crystals with a gap, this method's works of separation did worse than predicting no change. They are those of ideal, clean faces, and can be many times the measured ones, above all on diamond, SiC and nitrides. Our DFT code often warns that a k-mesh, which is shifted off Γ, lacks the crystal's symmetry. For 107 bulk crystals with that warning, the HSE06 gaps were within 0.1 eV of VASP's. Its effect on the slabs is untested.", "warnings": ["Nothing tests how far the two crystals would react in time, or whether this interface could be grown. Other faces, endings or oxygen contents can give very different values."], "caution": "Some of these results are doubtful; see the notes after them.", "substrate": {"formula": "P", "space_group": "Cmce", "lattice_lengths_A": [3.287, 10.659, 4.484], "face": "(010)", "cells_in_the_ending": 1, "outer_planes_before_relaxing": "P₂, P₂ at 2.1 Å", "hse06_gap_eV": 0.39, "r2scan_rvv10_gap_without_spin_orbit_coupling_eV": 0.01, "spin_orbit_coupling_included": false, "bare_ionisation_energy_eV": 4.66, "bare_electron_affinity_eV": 4.27}, "film": {"formula": "YMg", "space_group": "Pm-3m", "lattice_lengths_A": [3.802, 3.802, 3.802], "face": "(110)", "cells_in_the_ending": 1, "outer_planes_before_relaxing": "YMg, YMg at 2.7 Å", "on_the_relaxed_bare_face": "each element's outermost atom lies at a depth of 0.0 Å for Mg and 0.2 Å for Y", "note": "The lattice lengths are the unstrained crystal's, and the bare levels the strained film's.", "bare_work_function_eV": 3.78}, "fit": "3 cells of YMg(110) on 4 of P(010), with [1-11] along [100], in 59.0 Å² and 110 atoms; the film is strained by −0.2% and −3.7% in the plane and +1.1% along its normal", "values": {"electron_barrier_eV": 0.24, "hole_barrier_eV": 0.15, "work_of_separation_J_per_m2": 1.76, "shortest_distance_across_A": 2.76, "interface_dipole_eV": -0.73}, "standard_errors": {"electron_barrier_eV": 0.2, "hole_barrier_eV": 0.2, "interface_dipole_eV": 0.2}, "definitions": {"electron_barrier_eV": "The substrate's conduction edge less the Fermi level.", "hole_barrier_eV": "The Fermi level less the substrate's valence edge.", "work_of_separation_J_per_m2": "The energy to part the interface into two relaxed slabs, with the film still strained.", "shortest_distance_across_A": "The shortest distance between an atom of the substrate and one of the film.", "interface_dipole_eV": "How far joining raises the film's levels against the substrate's, from where a common vacuum level puts them.", "standard_errors": "Rough allowances for tied endings, a field in a slab, charge in r²SCAN's bands or a semimetal's gap on the k-mesh. They aren't statistical, and leave out the method's own error."}, "search": ["the learned potential PET-MAD, with D3's dispersion, relaxed 32 placings, and has a work of separation of 1.83 J/m² for this one", "P ends, before relaxing and in one cell of its face, in P₂, P₂ at 2.1 Å", "YMg ends, before relaxing and in one cell of its face, in YMg, YMg at 2.7 Å"], "other_endings": [], "bonding": "shortest distance across 2.76 Å (Mg–P, the film's atom first); contacts within 1.17 times their covalent radii and 0.7 Å of both atoms' shortest: Mg–P 6.8 per nm² at 2.76–2.81 Å, Y–P 18.7 per nm² at 2.76–3.39 Å", "structure": {"cell_A": [[6.574, 0.0, 0.0], [0.0, 8.967, 0.0], [0.0, 0.0, 50.4]], "symbols": "P P P P P P P P P P P P P P P P P P P P P P P P P P P P P P P P P P P P P P P P P P P P P P P P P P P P P P P P P P P P P P P P P P P P P P P P P P P P P P P P Y Mg Y Mg Y Mg Y Mg Y Mg Y Mg Y Mg Y Mg Y Mg Y Mg Y Mg Y Mg Y Mg Y Mg Y Mg", "substrate_atoms": 80, "positions_from_the_learned_potential_A": [[1.64, 1.89, 6.92], [6.57, 0.44, 6.91], [1.64, 2.67, 9.01], [6.57, 4.14, 9.0], [0.0, 1.85, 12.22], [1.64, 0.39, 12.22], [0.0, 2.63, 14.33], [1.64, 4.1, 14.33], [1.64, 1.85, 17.55], [0.0, 0.39, 17.55], [1.64, 2.63, 19.66], [0.0, 4.1, 19.66], [0.0, 1.85, 22.88], [1.64, 0.39, 22.88], [0.0, 2.63, 24.99], [1.64, 4.1, 24.99], [1.64, 1.89, 28.08], [0.04, 0.41, 28.13], [1.61, 2.62, 30.31], [0.01, 4.18, 30.32], [1.64, 6.38, 6.92], [6.57, 4.92, 6.91], [1.64, 7.16, 9.01], [6.57, 8.62, 9.0], [0.0, 6.34, 12.22], [1.64, 4.87, 12.22], [0.0, 7.11, 14.33], [1.64, 8.58, 14.33], [1.64, 6.34, 17.55], [0.0, 4.87, 17.55], [1.64, 7.11, 19.66], [0.0, 8.58, 19.66], [0.0, 6.34, 22.88], [1.64, 4.87, 22.88], [0.0, 7.11, 24.99], [1.64, 8.58, 24.99], [1.64, 6.42, 28.22], [0.03, 4.98, 28.12], [1.68, 7.15, 30.48], [0.02, 8.68, 30.4], [4.92, 1.89, 6.92], [3.28, 0.44, 6.91], [4.92, 2.67, 9.01], [3.28, 4.14, 9.0], [3.29, 1.85, 12.22], [4.93, 0.39, 12.22], [3.29, 2.63, 14.33], [4.93, 4.1, 14.33], [4.93, 1.85, 17.55], [3.29, 0.39, 17.55], [4.93, 2.63, 19.66], [3.29, 4.1, 19.66], [3.29, 1.85, 22.88], [4.93, 0.39, 22.88], [3.29, 2.63, 24.99], [4.93, 4.1, 24.99], [4.98, 1.87, 28.11], [3.3, 0.47, 28.13], [4.94, 2.65, 30.28], [3.28, 4.14, 30.3], [4.92, 6.38, 6.92], [3.28, 4.92, 6.91], [4.92, 7.16, 9.01], [3.28, 8.62, 9.0], [3.29, 6.34, 12.22], [4.93, 4.87, 12.22], [3.29, 7.11, 14.33], [4.93, 8.58, 14.33], [4.93, 6.34, 17.55], [3.29, 4.87, 17.55], [4.93, 7.11, 19.66], [3.29, 8.58, 19.66], [3.29, 6.34, 22.88], [4.93, 4.87, 22.88], [3.29, 7.11, 24.99], [4.93, 8.58, 24.99], [4.93, 6.39, 28.17], [3.27, 4.96, 28.14], [4.95, 7.19, 30.33], [3.29, 8.71, 30.3], [3.94, 7.83, 43.31], [0.66, 7.83, 43.49], [6.13, 6.34, 40.78], [5.03, 0.36, 40.67], [3.93, 7.84, 38.03], [0.64, 7.84, 38.03], [5.99, 6.3, 35.43], [5.21, 0.43, 35.28], [3.83, 7.8, 32.9], [0.57, 7.76, 33.04], [6.13, 1.85, 43.31], [2.85, 1.85, 43.49], [1.74, 0.36, 40.78], [0.65, 3.35, 40.67], [6.12, 1.86, 38.03], [2.84, 1.86, 38.03], [1.86, 0.41, 35.39], [0.67, 3.38, 35.23], [6.43, 1.74, 32.46], [3.09, 1.88, 32.56], [1.75, 4.84, 43.31], [5.04, 4.84, 43.49], [3.94, 3.35, 40.78], [2.84, 6.34, 40.67], [1.74, 4.85, 38.03], [5.03, 4.85, 38.03], [3.96, 3.36, 35.29], [2.65, 6.27, 35.36], [1.74, 4.95, 32.48], [5.09, 4.86, 32.6]], "relaxed_positions_A": [[1.64, 1.89, 6.92], [6.57, 0.44, 6.91], [1.64, 2.67, 9.01], [6.57, 4.14, 9.0], [0.0, 1.85, 12.22], [1.64, 0.39, 12.22], [0.0, 2.63, 14.33], [1.64, 4.1, 14.33], [1.64, 1.85, 17.55], [0.0, 0.39, 17.55], [1.64, 2.63, 19.66], [0.0, 4.1, 19.66], [0.0, 1.85, 22.88], [1.64, 0.39, 22.88], [0.0, 2.63, 24.99], [1.64, 4.1, 24.99], [1.58, 1.87, 28.16], [-0.01, 0.4, 28.21], [1.58, 2.58, 30.41], [0.0, 4.2, 30.4], [1.64, 6.38, 6.92], [6.57, 4.92, 6.91], [1.64, 7.16, 9.01], [6.57, 8.62, 9.0], [0.0, 6.34, 12.22], [1.64, 4.87, 12.22], [0.0, 7.11, 14.33], [1.64, 8.58, 14.33], [1.64, 6.34, 17.55], [0.0, 4.87, 17.55], [1.64, 7.11, 19.66], [0.0, 8.58, 19.66], [0.0, 6.34, 22.88], [1.64, 4.87, 22.88], [0.0, 7.11, 24.99], [1.64, 8.58, 24.99], [1.61, 6.39, 28.22], [0.01, 4.93, 28.14], [1.65, 7.1, 30.56], [-0.05, 8.65, 30.54], [4.92, 1.89, 6.92], [3.28, 0.44, 6.91], [4.92, 2.67, 9.01], [3.28, 4.14, 9.0], [3.29, 1.85, 12.22], [4.93, 0.39, 12.22], [3.29, 2.63, 14.33], [4.93, 4.1, 14.33], [4.93, 1.85, 17.55], [3.29, 0.39, 17.55], [4.93, 2.63, 19.66], [3.29, 4.1, 19.66], [3.29, 1.85, 22.88], [4.93, 0.39, 22.88], [3.29, 2.63, 24.99], [4.93, 4.1, 24.99], [4.95, 1.88, 28.16], [3.26, 0.43, 28.2], [4.92, 2.66, 30.33], [3.25, 4.14, 30.32], [4.92, 6.38, 6.92], [3.28, 4.92, 6.91], [4.92, 7.16, 9.01], [3.28, 8.62, 9.0], [3.29, 6.34, 12.22], [4.93, 4.87, 12.22], [3.29, 7.11, 14.33], [4.93, 8.58, 14.33], [4.93, 6.34, 17.55], [3.29, 4.87, 17.55], [4.93, 7.11, 19.66], [3.29, 8.58, 19.66], [3.29, 6.34, 22.88], [4.93, 4.87, 22.88], [3.29, 7.11, 24.99], [4.93, 8.58, 24.99], [4.91, 6.37, 28.2], [3.23, 4.91, 28.16], [4.91, 7.13, 30.35], [3.27, 8.66, 30.35], [4.01, 7.86, 43.4], [0.72, 7.86, 43.58], [6.19, 6.37, 40.88], [5.1, 0.39, 40.77], [4.0, 7.86, 38.12], [0.71, 7.86, 38.12], [6.07, 6.35, 35.49], [5.25, 0.46, 35.38], [4.0, 7.84, 32.9], [0.71, 7.83, 33.06], [6.2, 1.88, 43.4], [2.92, 1.88, 43.58], [1.81, 0.39, 40.88], [0.72, 3.38, 40.77], [6.19, 1.89, 38.12], [2.9, 1.89, 38.12], [1.92, 0.41, 35.48], [0.72, 3.38, 35.31], [6.39, 1.76, 32.49], [3.06, 1.9, 32.69], [1.82, 4.87, 43.4], [5.11, 4.87, 43.58], [4.0, 3.38, 40.88], [2.91, 6.37, 40.77], [1.81, 4.88, 38.12], [5.09, 4.88, 38.12], [4.0, 3.38, 35.38], [2.76, 6.3, 35.41], [1.75, 4.99, 32.49], [5.08, 4.84, 32.7]], "largest_force_eV_per_A": 0.024}, "notes_on_the_results": {"warnings": ["r²SCAN all but closes P's gap, so its edges are less sure.", "The Fermi level has reached r²SCAN's own valence band, whose carriers hold it back, so the barriers are less sure. The edges are read just behind the relaxed atoms."]}, "run_times": ["structure search with the learned potential PET-MAD and D3 (110 atoms): 178 s on 16 vCPUs (AMD EPYC).", "r²SCAN+rVV10 potentials and edges of a bulk crystal in our DFT code (4 atoms): 6 s on 16 vCPUs (AMD EPYC).", "HSE06 band edges of a bulk crystal in our DFT code (4 atoms): 7 s on 16 vCPUs (AMD EPYC).", "r²SCAN+rVV10 relaxation of a slab in our DFT code, 3 runs (30 to 110 atoms): 15 to 206 s each on 16 vCPUs (AMD EPYC).", "r²SCAN+rVV10 single point of a slab in our DFT code, 3 runs (30 to 110 atoms): 13 to 122 s each on 16 vCPUs (AMD EPYC)."]}